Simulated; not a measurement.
{"material": "I-43m Li₃NbO₄(100) on Fm-3m LaAs(100)", "family": "junctions of semiconductors and insulators", "design": {"substrate": "LaAs", "film": "Li3NbO4", "fit": 1}, "method": "Our DFT code. r²SCAN+rVV10 with PAW at 480 eV and a dipole correction, on two stoichiometric slabs that meet at one interface, in vacuum. A metal's slab is about 12 Å thick, and another's about 18 to 22 Å, or less in the densest crystals. The learned potential PET-MAD, with D3, thins the strained film, relaxes each slab's far face, and searches the placings of a few stored endings. It moves a magnetic metal, and some other magnets, only as a whole, and those thin as a usual metal does. For up to three pairs of endings, DFT then relaxes up to 6 Å on each side of the interface, with the rest of the film rigid, and the same atoms of each slab alone. The values are those of the pair with the highest work of separation less the cost of its two cuts, which is the potential's less what the bare slabs gain in DFT. Band edges are the unstrained bulk crystals' in HSE06, plus spin–orbit shifts from r²SCAN in VASP where an element is as heavy as Cu (in a magnet, only with Se, Br, Te or I). They are lined up by the atoms' potentials in each slab's middle, and followed to the interface along any field there. Where a metal's carriers enter r²SCAN's own bands, they are read just behind the relaxed atoms. The crystals were relaxed once beforehand in VASP's r²SCAN+rVV10, and PET-MAD ranked their faces.", "check_against_measurements": {"summary": "The valence offsets were compared with published measurements on 103 pairs, whatever face was measured, and the conduction offsets on 40, many of them derived from measured gaps. They were 0.91 and 0.93 eV off (root mean square). Half of the valence offsets were within 0.38 eV, but 19 missed by over 1 eV, and the worst by 3.9 eV. Sorted afterwards, those with a face that is said to be made neutral by a partly filled plane, or with a warning of a field, did no better than predicting no change, and those with a gap of over 6 eV were about 1.2 eV off. The work and the dipole are unchecked. About a fifth of the library was added after this comparison: most of its magnets, ordered alloys and semimetals, every crystal of over 24 atoms, and those with Pr, Nd or a noble gas.", "properties": {"valence offset": {"bar": "missed, with a mean error in a change of 0.92 eV, against a bar of 0.35 and 1.76 for predicting no change", "least_change_taken_as_resolved": "0.95 eV"}, "conduction offset": {"bar": "missed, with a mean error in a change of 0.70 eV, against a bar of 0.35 and 1.42 for predicting no change", "least_change_taken_as_resolved": "0.95 eV"}}}, "known_limit": "Our DFT code often warns that a k-mesh, which is shifted off Γ, lacks the crystal's symmetry. For 107 bulk crystals with that warning, the HSE06 gaps were within 0.1 eV of VASP's. Its effect on the slabs is untested.", "no_result": "LaAs has no gap in HSE06 with spin–orbit coupling.", "run_times": ["r²SCAN+rVV10 potentials and edges of a bulk crystal in our DFT code, 2 runs (2 to 32 atoms): 5 to 9 s each on 16 vCPUs (AMD EPYC).", "HSE06 band edges of a bulk crystal in our DFT code (2 atoms): 5 s on 16 vCPUs (AMD EPYC).", "HSE06 band edges of a bulk crystal in our DFT code (32 atoms): 17 s on 60 vCPUs (AMD EPYC).", "structure search with the learned potential PET-MAD and D3 (224 atoms): 592 s on 16 vCPUs (AMD EPYC)."]}